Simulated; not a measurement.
{"formula": "AgAlP2S6", "space_group": "Fdd2", "property": "elastic stiffness", "method": {"name": "r²SCAN, from the stresses under strains of about 1% with the atoms relaxed, at 0 K", "program": "dft", "known_error": "In our tests of r²SCAN on semiconductors and insulators without moments, the bulk modulus was typically 6% from the measured one (167 crystals), and the shear modulus 4%, mostly too high (57)."}, "notes": ["The constants are the independent ones, in Voigt's notation, with x along a and y in the plane of a and b.", "The first three moduli are a polycrystal's, as Hill's means of Reuss's and Voigt's bounds, and they give the sound speeds and the Debye temperature. The hydrostatic bulk modulus is a single crystal's, in the limit of zero pressure. The minimum conductivity is Cahill's estimate of what vibrations alone would carry in the same solid fully disordered, at high temperature, and isn't the crystal's.", "An elastically stable crystal can still have unstable vibrations.", "The remaining notes are on the crystal's structure and ground state.", "r²SCAN puts Cu's and Ag's filled d levels too high, so such a compound's gap is typically 0.6 to 1.1 eV too narrow, and can close."], "caution": "Some of these results are doubtful; see the notes after them.", "structure": {"cell": {"a": 7.941, "b": 10.835, "c": 20.786}, "sites": [["Ag", "8a", 0, 0, 0], ["Al", "8a", 0, 0, 0.3304], ["P", "16b", 0.1132, 0.4408, 0.671], ["S", "16b", 0.0054, 0.2762, 0.8421], ["S", "16b", 0.0205, 0.2442, 0.5043], ["S", "16b", 0.0297, 0.265, 0.6643]], "relaxed_in": "r²SCAN", "starting_structure": "a guess, made by putting other elements into another crystal's structure, and relaxing or resizing it with learned potentials"}, "values": {"bulk_modulus_GPa": 27.7, "shear_modulus_GPa": 13.6, "young_modulus_GPa": 35.1, "poisson_ratio": 0.29, "elastically_stable": true, "elastic_constants_GPa": {"C11": 25.1, "C12": 21.6, "C13": 14.4, "C22": 39.7, "C23": 25.4, "C33": 97.1, "C44": 21.6, "C55": 8.0, "C66": 20.1}, "density_g_per_cm3": 2.89, "hydrostatic_bulk_modulus_GPa": 23.7, "bulk_modulus_bounds_GPa": [23.7, 31.6], "shear_modulus_bounds_GPa": [10.6, 16.6], "universal_anisotropy_index": 3.2, "bulk_over_shear_modulus": 2.03, "young_moduli_along_x_y_z_GPa": [13.3, 19.2, 80.8], "linear_compressibilities_along_x_y_z_per_TPa": [34.0, 4.01, 4.21], "longitudinal_sound_speed_km_per_s": 3.98, "transverse_sound_speed_km_per_s": 2.17, "mean_sound_speed_km_per_s": 2.42, "debye_temperature_K": 256, "minimum_lattice_thermal_conductivity_W_per_m_K": 0.58}, "ground_state": {"method": "r²SCAN", "program": "dft", "energy_above_hull_meV_per_atom": 0, "magnetic_order": "none"}, "notes_on_the_results": {"notes": ["The crystal is so anisotropic that its polycrystal's shear modulus, and what follows from that, is only a rough guide.", "The remaining notes are on the crystal's structure and ground state.", "Only estimates put some other structures of this formula higher, so one may still be lower. They rest on stored DFT results in the DFT code's r²SCAN+rVV10, shifted by a fit to the scale of the DFT code's r²SCAN. Only the shift depends on structures that a learned potential relaxed."]}, "run_times": {"this_property": ["r²SCAN relaxation in a fixed cell for the elastic constants, 7 runs (20 atoms, 48 k-points): from 7 s (3 steps) to 39 s (8 steps) on 16 vCPUs (AMD EPYC), summing to 3.1 min."]}}